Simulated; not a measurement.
{"title": "Diffusion of Fe through HfB₂, as an interstitial", "series": ["Fe in conducting borides, oxides and phosphides, between the sites", "Guests in HfB₂, between the sites"], "method": "Plane-wave PAW DFT in our DFT code, in a neutral periodic cell of the ideal crystal, of fixed size, at 0 K, with no zero-point energy or spin–orbit coupling. The learned potential PET-OMat-S 1.0 proposed starting structures, and gives none of the values. r²SCAN relaxed them with quicker settings: a 2×2×2 k-mesh, a smearing of 0.2 eV, coarser grids, larger cores for a host's late metals, and plane waves that fade out around 390 eV. r²SCAN's energies are single points at those structures, on a 5×5×5 mesh (interpolated from a coarser one) with that cutoff at 510 eV and a search for lower electronic and magnetic states, and are extrapolated from a smearing of 0.1 eV to none. PBEsol, RPBE and optB86b-vdW gave single points on the coarse mesh, with spin only where r²SCAN has moments and with those structures stretched to each one's own lattice, and take r²SCAN's correction for the mesh.", "search": "The potential found 10 forms and tried 56 paths between them. r²SCAN then made 16 relaxations, screened the saddles that could matter by single points, and made 9 climbing-image elastic bands, from bent starts. No saddle's vibrations were calculated. The search lets the guest push out a host atom that stays near, but adds no other defect to the ideal crystal. This is diffusion through the perfect lattice, while in a real film grain boundaries are often much faster.", "definitions": "The migration barrier is the highest saddle of the lowest path found on which the guest can travel without end, over the defect's lowest form. The highest saddle over the guest's own element is the solution energy plus the barrier. The guest comes from body-centred cubic Fe, whose atoms' moments, in μB, are 2.6 in r²SCAN, 2.1 in PBEsol, 2.2 in RPBE and 2.1 in optB86b-vdW. A relaxation volume is by how much the defect would swell the crystal at a fixed shape (which the bulk modulus also assumes), and directions are on the conventional cell's three axes.", "known_errors": "Interstitials' barriers in compounds haven't been checked against measurements. In tests, a final mesh 1.6 times as dense moved 9 barriers by 0.01 eV on average (0.4% of their size, and 0.03 eV at most), and 21 vacancies' formation energies by 0.03 eV on average (1.4% of their size, and 0.13 eV at most). Cells of twice the size moved 14 barriers by 0.09 eV on average (3.0% of their size, and 0.39 eV at most), and 12 vacancies' formation energies by 0.07 eV on average (2.3% of their size, and 0.29 eV at most). VASP in our DFT code's place moved 7 barriers by 0.01 eV on average (0.3% of their size, and 0.02 eV at most), and 4 vacancies' formation energies by 0.01 eV on average (0.3% of their size, and 0.02 eV at most). The search can miss a lower path or form. Of 53 routes that a test searched again, twice as hard and with other potentials, 4 ended with a saddle or a resting form over 0.1 eV lower, and 2 with one that much higher, by up to 23% of the barrier. ", "doubts": ["Some of these results are doubtful; see the notes after them."], "host": {"name": "HfB₂", "structure": "AlB₂ type", "space_group": "P6/mmm (191)", "r²SCAN lattice constants, Å": [3.137, 3.137, 3.479], "r²SCAN bulk modulus, GPa": 258, "supercell": "192 sites, at least 12.55 Å from their images", "formation energy, eV per atom": {"r²SCAN": -1.07, "PBEsol": -1.08, "RPBE": -0.98, "optB86b-vdW": -1.04}, "r²SCAN mean Bader charges, e": {"Hf": 1.7, "B": -0.85}, "r²SCAN chemical potentials, in eV from the pure elements'": {"Hf-rich": {"Hf": 0.0, "B": -1.6}, "B-rich": {"Hf": -3.21, "B": 0.0}}}, "values": {"migration barrier, eV": {"r²SCAN": 1.55, "PBEsol": 1.32, "RPBE": 1.72, "optB86b-vdW": 1.46}, "solution energy, eV": {"r²SCAN": 8.08, "PBEsol": 7.61, "RPBE": 7.26, "optB86b-vdW": 7.39}, "highest saddle over the guest's own element, eV": {"r²SCAN": 9.63, "PBEsol": 8.92, "RPBE": 8.98, "optB86b-vdW": 8.85}, "directions": "That barrier is for travel within the (0 0 1) plane or any equivalent.", "migration barrier in all three dimensions, eV": {"r²SCAN": 2.08, "PBEsol": 1.98, "RPBE": 2.16, "optB86b-vdW": 2.04}, "with the guest never resting on a host atom's site": {"lowest such form over the lowest of all, eV": {"r²SCAN": 1.04, "PBEsol": 0.93, "RPBE": 1.15, "optB86b-vdW": 1.07}, "migration barrier from that form, eV": {"r²SCAN": 0.51, "PBEsol": 0.39, "RPBE": 0.58, "optB86b-vdW": 0.4}}, "agreement": "r²SCAN, PBEsol, RPBE and optB86b-vdW put the migration barrier from 1.32 to 1.72 eV, a spread of 26% of r²SCAN's value."}, "rates": {"about": "Each is log₁₀ of a rate in s⁻¹, as ν exp(−E/kT) with that functional's energy. ν is 2.4 THz, the frequency in a sine-shaped well of the limiting hop's r²SCAN height, length and mass. That leaves out the entropy and the number of equivalent hops, which can add two or more decades, and an error of 0.1 eV is 0.75 decades at 400 °C.", "one interstitial's passages over the highest saddle": {"100 °C": {"r²SCAN": -8.6, "PBEsol": -5.4, "RPBE": -10.9, "optB86b-vdW": -7.3}, "400 °C": {"r²SCAN": 0.8, "PBEsol": 2.5, "RPBE": -0.5, "optB86b-vdW": 1.4}, "800 °C": {"r²SCAN": 5.1, "PBEsol": 6.2, "RPBE": 4.3, "optB86b-vdW": 5.5}}}, "the lowest form, in r²SCAN": {"form": "The guest is on a site of B, 0.12 Å from its centre. Empty or shared site: B (1.7 Å from the guest). An atom of B (1.9 Å from the guest) lies off the sites, 1.46 Å from an atom of B. An atom of B (1.9 Å from the guest) lies off the sites, 1.46 Å from an atom of B.", "guest's nearest atoms' distances, Å": {"B": [1.91, 1.91, 1.97, 1.98]}, "guest's moment, μB": 0.89, "relaxation volume, Å³": 22.3, "atoms around the guest (x y z from it, Å)": "B -0.73 1.76 0.00; B 0.73 1.76 0.00; B 1.67 -1.05 0.00; B -1.67 -1.05 0.00; Hf 0.00 -1.91 1.73; Hf 0.00 -1.91 -1.73; Hf 1.67 0.76 1.81; Hf 1.67 0.76 -1.81; Hf -1.67 0.76 1.81; Hf -1.67 0.76 -1.81; B 3.21 -0.13 0.00; B -3.21 -0.13 0.00; B 1.60 -2.84 0.00; B -1.60 -2.84 0.00; B 1.90 2.73 0.00; B -1.90 2.73 0.00; B 0.00 -0.12 3.48; B 0.00 -0.12 -3.48"}, "the highest saddle, in r²SCAN": {"on a hop in which": "the guest moves 1.68 Å", "guest's nearest atoms' distances, Å": {"B": [1.95, 1.96, 2.26, 2.26, 2.4, 2.4], "Hf": [1.98, 2.22, 2.31]}, "guest's Bader charge, e": -0.35, "guest's Bader volume, Å³": 9.5, "guest's moment, μB": 0.0, "relaxation volume, Å³": 17.5, "atoms around the guest (x y z from it, Å)": "B -0.11 -0.48 -1.89; B -0.11 -0.48 1.89; Hf -0.14 1.98 0.00; Hf 1.63 -1.50 0.00; B 1.42 0.48 -1.70; B 1.42 0.48 1.70; Hf -1.79 -1.45 0.00; B -1.62 0.49 -1.70; B -1.62 0.49 1.71; B -0.10 -2.26 -1.79; B -0.10 -2.26 1.79; B 1.46 2.36 -1.77; B 1.46 2.36 1.77; Hf 3.00 1.41 0.00; B -1.68 2.36 -1.78; B -1.68 2.36 1.78"}, "path": {"about": "Energies here are r²SCAN's with the quicker settings, over form A, which is the lowest with the final ones. These hops can be repeated without end, and each round advances the guest by 1.57 Å along [1 1 0] on average.", "forms": {"A": {"energy, eV": 0.0, "form": "The guest is on a site of B, 0.12 Å from its centre. Empty or shared site: B (1.7 Å from the guest). An atom of B (1.9 Å from the guest) lies off the sites, 1.46 Å from an atom of B. An atom of B (1.9 Å from the guest) lies off the sites, 1.46 Å from an atom of B."}, "B": {"energy, eV": 1.47, "form": "The guest lies off the sites, 1.6 Å from the nearest."}}, "hops": [{"from": "B", "to": "B", "in which": "the guest moves 1.68 Å", "top, eV": 1.66}]}, "notes_on_the_results": {"doubts": ["The guest's moment in the lowest interstitial differs between the two meshes, so the other methods' correction for the mesh is doubtful.", "The final run for another saddle fell 0.10 eV into another electronic or magnetic state, and the atoms weren't relaxed again."]}, "run_times": ["r²SCAN relaxation of the perfect supercell, in our DFT code (192 atoms): 156 s on 16 vCPUs (AMD EPYC).", "r²SCAN single points at the full cutoff, on the fine mesh with a search for lower electronic states, and on the coarse mesh, in our DFT code (192 atoms): 984 s on 32 vCPUs (AMD EPYC).", "single points in PBEsol, RPBE, optB86b-vdW, in our DFT code (192 atoms): 510 s on 8 vCPUs (AMD EPYC).", "relaxations of a reference crystal or molecule in each functional, in our DFT code, 8 runs (2 to 36 atoms): 9 to 60 s each on 8 vCPUs (AMD EPYC, Intel Xeon).", "a search for forms and paths with the learned potential PET-OMat-S 1.0, which only proposes structures (193 atoms): 1,491 s on 8 vCPUs (AMD EPYC).", "a stretch of the search for the lowest path, which is many r²SCAN relaxations and elastic bands, in our DFT code (193 atoms): 501 s on one H100.", "r²SCAN single points at the full cutoff, on the fine mesh with a search for lower electronic states, and on the coarse mesh, in our DFT code, 4 runs (193 atoms): 66 to 124 s each on one H100.", "single points in PBEsol, RPBE, optB86b-vdW, in our DFT code (193 atoms): 107 s on one H100."]}